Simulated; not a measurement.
{"formula": "FrAgF5", "space_group": "Immm", "property": "magnetic ground state among collinear orders", "method": {"name": "r²SCAN", "program": "dft", "known_error": "On insulators without a U in our tests, it told rightly whether a magnet has a net moment or is an antiferromagnet in 124 of 135, missed measured ordered moments by 0.4 μB on average, and gave an order to 9 of 22 that really have none."}, "notes": ["The moments are spins alone, and a site's is that within a sphere whose radius is about 0.4 of its atom's shortest bond.", "The values leave out spin–orbit coupling.", "Nearly all the compounds of Fr from which the hull is built are copies of like elements' compounds, so a missing competing phase is likelier than usual."], "caution": "Some of these results are doubtful; see the notes after them.", "structure": {"cell": {"a": 4.214, "b": 7.031, "c": 8.777}, "sites": [["Fr", "2a", 0, 0, 0], ["Ag", "2c", 0.5, 0.5, 0], ["F", "2d", 0.5, 0, 0.5], ["F", "8l", 0, 0.1947, 0.3485]], "relaxed_in": "r²SCAN", "starting_structure": "a guess, made by putting other elements into another crystal's structure, with its cell estimated from like compounds, by learned potentials and a fit to DFT's volumes"}, "values": {"magnetic_order": "antiferromagnetic", "kind_of_order_is_decided_in_this_method": true, "net_moment_μB_per_formula_unit": 0.0, "site_moments_μB": {"Ag": [0.11, -0.11]}, "list_of_orders": [{"order": "the ground state's order (spins opposed in all of the Ag–Ag pairs at 4.22 Å)", "energy_meV_per_magnetic_atom": -17.3}, {"order": "no moments", "energy_meV_per_magnetic_atom": 0}]}, "ground_state": {"method": "r²SCAN", "program": "dft", "energy_above_hull_meV_per_atom": 1}, "notes_on_the_results": {"notes": ["By their coarse meshes of k-points, the list's energies can be several meV off.", "The crystal's relaxation began in space group C2/m with 7 atoms in the primitive cell, and ended within 0.03 Å of the higher symmetry of space group Immm.", "Spins are opposed in all of the Ag–Ag pairs at 4.21 Å and in half at 6.00 Å. The spins form alternating (110) layers, 3.6 Å apart. The pairs that F bridges at over 140° are Ag–F–Ag at 4.21 Å (180°), all opposed.", "This is the lowest state found from six collinear starts. The list's distances and energies, per Ag, are from rougher runs with fewer k-points, on the structure relaxed from parallel spins. With the two compared states relaxed and with the full k-points, this state lies 3.5 meV per Ag below the state without moments.", "In r²SCAN, a gap as narrow as this crystal's is often half the real one, or less."]}}